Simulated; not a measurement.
{"reaction": "PtCl2(CO) + H2 → PtH2Cl2(CO)", "what": "Oxidative addition in the gas: the metal inserts into the H–H bond of H2.", "about": "One reaction of two uncharged molecules in the gas. The first is a precursor for atomic layer or chemical vapour deposition, a fragment of one or the product of its earlier exchanges, and the other a co-reactant, etchant, by-product or radical that it may meet. Such reactions run where doses overlap, and are only analogues of those on a surface. The reaction was listed by rule, so the same pair may react faster in another way, and its molecules may never have been made. Each is taken as a monomer, though some, such as BH3 and many of Al's, dimerise. Formulas show which atoms are joined, and no multiple bonds.", "method": {"program": "PySCF 2.15.1, in Gaussian basis sets with density fitting. Elements beyond Kr have scalar-relativistic core potentials, and lighter ones no relativity.", "search": "The learned potential OrbMol-v2 searched each molecule's shapes, conformers and spins. It sought the path from random guesses with the bonds half made, and by drawing the free molecules together, and followed each saddle down on both sides. Isomers of one complex are taken to interconvert freely.", "structures": "The lowest few forms of each molecule and the lowest path's saddles were relaxed in ωB97X-D3(BJ), in def2-TZVP with def2-SVP on C and H. So were that path's intermediates, and the reactants' complex and the deepest one where the potential binds them by over 34 kJ/mol, in one whole spin. That functional also gave the harmonic vibrations (by finite differences), the dipoles, the Mayer bond orders and the Hirshfeld charges, whose free atoms are spherical, spin-restricted Hartree–Fock ones.", "energies": "Single points on those structures in def2-TZVPD, with no counterpoise correction. ωB97M-V is the main method, and each molecule has the spin that is lowest in it. Open shells are unrestricted, and so is a singlet saddle, pair's complex or molecule with a partly filled d shell, where ωB97X-D3(BJ) finds that lower. Those states were tested for stability only in that functional, from which the others start. The d⁰ molecules of Cr, Ru and Os were tested too, unless a doubt says otherwise, but are taken as open shells only where all four functionals prefer that by 8 kJ/mol or more, since exact exchange favours it. Other singlet molecules are restricted and untested. r²SCAN has no exact exchange, and usually puts barriers too low. Spin–orbit coupling is left out, but for the levels of free O, OH and halogen atoms, which are from separate first-order PBE0 runs in our DFT code.", "CCSD(T)": "On restricted Hartree–Fock orbitals with a frozen core, in def2-TZVPP, plus MP2's change on going to def2-QZVPP. It isn't extrapolated to a complete basis. Transition metals' outer s and p shells, and the d shells of Ga to Br and In to I, are correlated in these valence bases with no counterpoise correction, which overbinds their saddles and complexes (by up to 26 kJ/mol, or 39%, in a few tests in MP2).", "thermal_terms": "Ideal gases at 1 bar, of rigid rotors with unscaled harmonic vibrations, each in one conformer. The entropy of modes under about 100 cm⁻¹ is damped by Grimme's formula. All the methods share these terms.", "rates": "Transition-state theory from the free reactants over each saddle, with Eckart's tunnelling. That is in series with their meeting, as hard spheres 5 Å across, and with the products' parting, by detailed balance with such a meeting (or for a single product, with its falling apart at kT/h). They're forward rates, in the limit of high pressure, with any complex in a steady state. An error of 10 kJ/mol changes one eightfold at 300 °C. The shared entropies' error can be tenfold too, and isn't in the spread."}, "known_errors": ["Against measurements on small molecules, ωB97M-V missed three of our five marks. Its reaction enthalpies are off by 7 kJ/mol on average (8%) in 27 cases with no transition metal, which passed, and by 20 (24%) in 14 with one, which missed. Its 16 rates of abstraction are off threefold on average, which passed. Its 12 other rates are off twentyfold, and their changes between like cases by 106%, which missed. The worst are its only two of transition metals: Ti(NMe2)4 with NH3 is ten million times too slow, for no known reason, and Fe(CO)4 with H2, which changes spin, 20,000 times too fast. Its 20 activation energies are off by 7 kJ/mol (42%), which missed. In that order CCSD(T), which lacks that Ti case, is off by 6%, 16%, elevenfold, eightfold and 21%. Four more cases have no calculated rate. Nearly all the rates are of silanes and germanes, and none is of Mo, W, Ru, Rh or Ir, nor of an exchange between centres, a silylation, an addition to an oxo or a transfer of O.", "In 47 random cases with a rate, most of them small, a separate search from other random starts gave one over ten times higher in 1 (2%), by 300,000 times, and over ten times lower in 2.", "DFT refines only the potential's lowest saddle for a stage, unless that fails. "], "molecules": {"PtCl2(CO)": {"spin": "singlet", "charges_e": ["Pt +0.41"], "dipole_D": 1.05, "symmetry_number": 2}, "H2": {"spin": "singlet", "reacting_bonds": ["H–H 0.76 Å, order 1.00"], "dipole_D": 0.0, "symmetry_number": 2}, "PtH2Cl2(CO)": {"spin": "singlet", "reacting_bonds": ["Pt–H 1.50 Å, order 0.93", "Pt–H 1.54 Å, order 0.84"], "charges_e": ["Pt +0.40"], "dipole_D": 2.16, "symmetry_number": 1}}, "the_parted_bond_in_the_product": "H–H 1.95 Å, order 0.04", "reaction_enthalpy_at_298_K_kJ_mol": {"ωB97M-V": -18.5, "PW6B95-D3(BJ)": -1.2, "PBE0-D3(BJ)": -8.5, "r²SCAN-D4": -5.6, "CCSD(T)": -18.1, "range": "17.3 kJ/mol, 167% of their mean size", "signs": "too near zero to tell"}, "of_which_zero_point_kJ_mol": 15.8, "reaction_entropy_at_298_K_J_mol_K": -104.2, "ωB97M-V_reaction_free_energy_at_1_bar_kJ_mol": {"100 °C": 20.4, "200 °C": 31.0, "300 °C": 41.6, "400 °C": 52.2}, "paths": [{"whole_spin": "singlet", "tries": 192, "path": "The lowest found. A lower one may exist.", "stages": [{"no_barrier": "On the potential the free reactants can fall together into an intermediate with both the old and the new bonds with no barrier. ωB97X-D3(BJ) single points at 22 places on that approach, from +1 to -70 kJ/mol over those molecules in their lowest spins, show none over 4 kJ/mol, though one between two of them wouldn't show, and that functional and basis tend to bind more than ωB97M-V does."}, {"saddle_between": "an intermediate with both the old and the new bonds and the product, by descents in DFT", "imaginary_mode_cm-1": "573i", "enthalpy_over_the_free_reactants_at_298_K_kJ_mol": {"ωB97M-V": -14.3, "PW6B95-D3(BJ)": 4.0, "PBE0-D3(BJ)": -4.0, "r²SCAN-D4": 1.4, "CCSD(T)": -14.3, "range": "18.3 kJ/mol, of values near zero", "signs": "differ"}, "of_which_zero_point_kJ_mol": 10.9, "entropy_at_298_K_J_mol_K": -108.6, "parting": ["H–H 1.42 Å, order 0.17"], "forming": ["Pt–H 1.56 Å, order 0.74", "Pt–H 1.53 Å, order 0.82"], "charge_on_the_first_reactants_atoms_e": -0.09, "structure_Å": "Pt 0.00 0.00 0.00; C -1.01 -1.34 -1.28; O -1.57 -2.08 -1.90; Cl -1.74 1.48 -0.14; Cl 1.82 -1.39 0.06; H 0.77 1.02 0.90; H -0.05 0.04 1.53"}], "lowest_complexes_found": [{"what": "an intermediate with both the old and the new bonds", "enthalpy_over_the_free_reactants_at_298_K_kJ_mol": {"ωB97M-V": -67.1, "PW6B95-D3(BJ)": -56.9, "PBE0-D3(BJ)": -68.1, "r²SCAN-D4": -65.5, "range": "11.2 kJ/mol, 17% of their mean size", "signs": "agree"}, "entropy_at_298_K_J_mol_K": -120.1, "parting": ["H–H 0.90 Å, order 0.54"], "forming": ["Pt–H 1.68 Å, order 0.41", "Pt–H 1.68 Å, order 0.41"], "charge_on_the_first_reactants_atoms_e": -0.12}]}], "rates": {"°C": [100, 200, 300, 400], "log10_rate_constant_cm3_per_molecule_and_s": {"ωB97M-V": [-10.2, -10.4, -10.6, -10.7], "PW6B95-D3(BJ)": [-12.6, -12.3, -12.2, -12.0], "PBE0-D3(BJ)": [-11.5, -11.5, -11.4, -11.4], "r²SCAN-D4": [-12.2, -12.0, -11.9, -11.8], "CCSD(T)": [-10.2, -10.4, -10.6, -10.7], "range": [2.4, 1.9, 1.6, 1.3]}, "ωB97M-V_log10_chance_per_collision": [-1.4, -1.7, -1.8, -2.0], "ωB97M-V_limited_at_300_°C_by": "a saddle", "ωB97M-V_tunnelling_factor_at_the_highest_saddle": [1.0, 1.0, 1.0, 1.0]}, "doubts": ["A single product has to lose its energy in collisions, so at a reactor's low pressure the rate can be far lower, or the product may fall apart in another way.", "Some of these results are doubtful; see the notes after them."], "notes_on_the_results": {"doubts": ["In ωB97X-D3(BJ) PtH2Cl2(CO) has a singlet form at least 100 kJ/mol lower, in which a new Cl–H bond has formed and a ligand has left the Pt, so it may not last.", "Its highest saddle lies below the free reactants in electronic energy, where transition-state theory overstates the rate."]}, "run_times": ["search over shapes, conformers and spins, with the learned potential OrbMol-v2, 3 runs (2 to 7 atoms): 12 to 28 s each on 4 vCPUs (AMD EPYC, Intel Xeon).", "ωB97X-D3(BJ) relaxations and vibrations, and single points in four functionals, in PySCF, 2 runs (5 to 7 atoms): 673 to 1,836 s each on 16 vCPUs (AMD EPYC).", "ωB97X-D3(BJ) relaxations and vibrations, and single points in four functionals, in PySCF (2 atoms): 8 s on 4 vCPUs (AMD EPYC).", "search for a reaction's path, with the learned potential OrbMol-v2, 2 runs (7 atoms): 158 to 192 s each on 16 vCPUs (AMD EPYC).", "ωB97X-D3(BJ) single points along a path, in PySCF (7 atoms): 226 s on 8 vCPUs (AMD EPYC).", "ωB97X-D3(BJ) saddle search and vibrations, and single points in four functionals, in PySCF (7 atoms): 486 s on 8 vCPUs (AMD EPYC).", "ωB97X-D3(BJ) relaxation of a complex, its vibrations, and single points in four functionals, in PySCF (7 atoms): 298 s on 8 vCPUs (AMD EPYC).", "CCSD(T) in a triple-zeta basis, and MP2 in that and a quadruple-zeta one, in PySCF, 3 runs (5 to 7 atoms): 343 to 563 s each on 8 vCPUs (AMD EPYC).", "CCSD(T) in a triple-zeta basis, and MP2 in that and a quadruple-zeta one, in PySCF (2 atoms): 4 s on 4 vCPUs (AMD EPYC)."]}